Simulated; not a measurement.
{"formula": "FrLiCdSe2", "space_group": "I-4m2", "property": "Bader charges", "method": {"name": "r²SCAN+rVV10, with Bader's analysis of the density", "program": "our DFT code", "known_error": "In our tests on over 100 crystals, our DFT code's and VASP's mean charges of an element differed by 0.01 e in the median, and by about 0.3 e at most, in perchlorates, where our DFT code's match a calculation with all the electrons."}, "notes": ["A Bader charge is not an oxidation state: in a salt it's usually smaller, and in an alloy it also counts how the atoms share the space.", "Our own script averages the atoms' charges, and gives any maximum of the density on a bond between two like atoms of a non-metal or metalloid to those atoms.", "The values leave out spin–orbit coupling.", "The remaining notes are on the crystal's structure and ground state.", "Nearly all the compounds of Fr from which the hull is built are copies of like elements' compounds, so a missing competing phase is likelier than usual.", "The gap in r²SCAN+rVV10 is typically 20 to 30% too narrow, by our tests.", "With spin–orbit coupling a gap in r²SCAN+rVV10 is usually too narrow, so it needn't be nearer the real one than the gap without."], "structure": {"cell": {"a": 4.395, "c": 14.835}, "sites": [["Fr", "2a", 0, 0, 0], ["Li", "2c", 0, 0.5, 0.25], ["Cd", "2d", 0, 0.5, 0.75], ["Se", "4e", 0, 0, 0.3512]], "relaxed_in": "r²SCAN+rVV10", "starting_structure": "a guess, made by putting other elements into another crystal's structure, with its cell estimated from like compounds, by learned potentials and a fit to DFT's volumes"}, "values": {"mean_charges_e": {"Fr": 0.8, "Li": 0.88, "Cd": 0.67, "Se": -1.18}, "mean_basin_volumes_Å3": {"Fr": 41.1, "Li": 3.8, "Cd": 21.4, "Se": 38.4}}, "ground_state": {"method": "r²SCAN+rVV10", "program": "our DFT code", "energy_above_hull_meV_per_atom": 0, "magnetic_order": "none"}, "run_times": {"this_property": ["Our DFT code, r²SCAN+rVV10 single point with Bader charges (5 atoms, 288 k-points): 19 s on 4 vCPUs (Intel Xeon)."]}}